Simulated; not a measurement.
{"material": "F-43m GaAs(110) on Fm-3m KBr(110)", "family": "junctions of semiconductors and insulators", "design": {"substrate": "KBr", "film": "GaAs", "fit": 1}, "method": "One abrupt interface between two stoichiometric slabs in vacuum, at 0 K, with the film strained to the substrate. Indices are on the axes of each space group's standard setting. Each crystal was relaxed beforehand in r²SCAN+rVV10 in VASP. The learned potential PET-MAD ranked its faces and endings, and with D3 chose the arrangement, and but for magnetic metals and some other magnets set the film's thinning and inner displacements and each slab's far face, which DFT holds as they are. r²SCAN+rVV10 in our DFT code (PAW, 480 eV, dipole correction) relaxed up to 6 Å on each side of the interface, and the same atoms of each slab alone, for up to three pairs of endings. The values are those of the pair with the highest work of separation less the cost of its two cuts, which is the potential's less what the bare slabs gain in DFT. Band edges are those of the unstrained bulk crystals in HSE06, plus any spin–orbit shift from r²SCAN in VASP, lined up by the atoms' potentials in each slab's middle, and followed to the interface along any field there.", "check_against_measurements": {"summary": "The valence offsets were compared with published measurements on 103 pairs, whatever face was measured, and the conduction offsets on 40, many of them derived from measured gaps. They were 0.91 and 0.93 eV off (root mean square). Half of the valence offsets were within 0.38 eV, but 19 missed by over 1 eV, and the worst by 3.9 eV. Sorted afterwards, those with a face that is said to be made neutral by a partly filled plane, or with a warning of a field, did no better than predicting no change, and those with a gap of over 6 eV were about 1.2 eV off. The work and the dipole are unchecked. About a fifth of the library was added after this comparison: most of its magnets, ordered alloys and semimetals, every crystal of over 24 atoms, and those with Pr, Nd or a noble gas.", "properties": {"valence offset": {"bar": "missed, with a mean error in a change of 0.92 eV, against a bar of 0.35 and 1.76 for predicting no change", "least_change_taken_as_resolved": "0.95 eV"}, "conduction offset": {"bar": "missed, with a mean error in a change of 0.70 eV, against a bar of 0.35 and 1.42 for predicting no change", "least_change_taken_as_resolved": "0.95 eV"}}}, "known_limit": "Our DFT code often warns that a k-mesh, which is shifted off Γ, lacks the crystal's symmetry. For 107 bulk crystals with that warning, the HSE06 gaps were within 0.1 eV of VASP's. Its effect on the slabs is untested.", "warnings": ["Nothing tests how far the two crystals would react in time, or whether this interface could be grown. Other faces, endings or oxygen contents can give very different values."], "caution": "Some of these results are doubtful; see the notes after them.", "substrate": {"formula": "KBr", "space_group": "Fm-3m", "lattice_lengths_A": [6.545, 6.545, 6.545], "face": "(110)", "cells_in_the_ending": 1, "outer_planes_before_relaxing": "KBr, KBr at 2.3 Å", "on_the_relaxed_bare_face": "each element's outermost atom lies at a depth of 0.0 Å for Br and 0.1 Å for K", "hse06_gap_eV": 5.52, "r2scan_rvv10_gap_without_spin_orbit_coupling_eV": 5.05, "spin_orbit_coupling_included": true, "bare_ionisation_energy_eV": 6.5, "bare_electron_affinity_eV": 0.99}, "film": {"formula": "GaAs", "space_group": "F-43m", "lattice_lengths_A": [5.65, 5.65, 5.65], "face": "(110)", "cells_in_the_ending": 1, "outer_planes_before_relaxing": "GaAs, GaAs at 2.0 Å", "on_the_relaxed_bare_face": "each element's outermost atom lies at a depth of 0.0 Å for As and 0.7 Å for Ga", "note": "The lattice lengths are the unstrained crystal's, and the bare levels the strained film's.", "hse06_gap_eV": 1.31, "r2scan_rvv10_gap_without_spin_orbit_coupling_eV": 1.02, "spin_orbit_coupling_included": true, "bare_ionisation_energy_eV": 5.17, "bare_electron_affinity_eV": 3.86}, "fit": "4 cells of GaAs(110) on 3 of KBr(110), with [1-10] along [1-1-2], in 90.9 Å² and 144 atoms; the film is strained by +0.3% and +0.3% in the plane and −0.1% along its normal", "values": {"valence_offset_eV": 2.54, "conduction_offset_eV": -1.67, "work_of_separation_J_per_m2": 0.25, "shortest_distance_across_A": 2.5, "interface_dipole_eV": 1.21, "alignment": "straddling (type I), with the lower conduction edge in GaAs and the higher valence edge in GaAs"}, "standard_errors": {}, "definitions": {"valence_offset_eV": "The film's valence edge less the substrate's.", "conduction_offset_eV": "The film's conduction edge less the substrate's.", "work_of_separation_J_per_m2": "The energy to part the interface into two relaxed slabs, with the film still strained.", "shortest_distance_across_A": "The shortest distance between an atom of the substrate and one of the film.", "interface_dipole_eV": "How far joining raises the film's levels against the substrate's, from where a common vacuum level puts them."}, "search": ["the learned potential PET-MAD, with D3's dispersion, relaxed 32 placings, and has a work of separation of 0.24 J/m² for this one", "KBr ends, before relaxing and in one cell of its face, in KBr, KBr at 2.3 Å", "GaAs ends, before relaxing and in one cell of its face, in GaAs, GaAs at 2.0 Å"], "other_endings": [], "bonding": "shortest distance across 2.50 Å (Ga–Br, the film's atom first); contacts within 1.17 times their covalent radii and 0.7 Å of both atoms' shortest: Ga–Br 1.1 per nm² at 2.50 Å, As–K 4.4 per nm² at 3.37–3.72 Å, Ga–K 1.1 per nm² at 3.75 Å", "structure": {"cell_A": [[4.628, 6.545, 0.0], [-9.256, 6.545, 0.0], [0.0, 0.0, 56.0]], "symbols": "K Br K Br K Br K Br K Br K Br K Br K Br K Br K Br K Br K Br K Br K Br K Br K Br K Br K Br K Br K Br K Br K Br K Br K Br Ga As Ga As Ga As Ga As Ga As Ga As Ga As Ga As Ga As Ga As Ga As Ga As Ga As Ga As Ga As Ga As Ga As Ga As Ga As Ga As Ga As Ga As Ga As Ga As Ga As Ga As Ga As Ga As Ga As Ga As Ga As Ga As Ga As Ga As Ga As Ga As Ga As Ga As Ga As Ga As Ga As Ga As Ga As Ga As Ga As Ga As Ga As Ga As", "substrate_atoms": 48, "positions_from_the_learned_potential_A": [[-2.32, 9.81, 7.36], [-2.3, 6.54, 7.29], [0.01, 6.55, 9.53], [-4.63, 9.82, 9.56], [-2.31, 9.82, 11.89], [-2.31, 6.55, 11.89], [-4.63, 6.55, 14.21], [-0.0, 9.82, 14.21], [-2.31, 9.82, 16.52], [-2.31, 6.55, 16.52], [-4.63, 6.55, 18.83], [-4.63, 9.82, 18.83], [-2.34, 9.82, 21.2], [-2.35, 6.54, 21.33], [-4.63, 7.0, 23.66], [-4.62, 10.08, 23.34], [2.31, 3.27, 7.36], [-6.93, 6.54, 7.29], [-4.62, 6.55, 9.53], [-0.0, 3.27, 9.56], [2.31, 3.27, 11.89], [-6.94, 6.55, 11.89], [0.0, 0.0, 14.21], [-4.63, 9.82, 14.21], [2.31, 3.27, 16.52], [-6.94, 6.55, 16.52], [0.0, 0.0, 18.83], [-0.0, 3.27, 18.83], [-6.85, 9.81, 21.07], [-6.86, 6.51, 21.24], [4.34, 6.64, 23.39], [0.1, 3.13, 23.04], [-2.32, 3.27, 7.36], [2.33, 6.54, 7.29], [-9.25, 6.55, 9.53], [-4.63, 3.27, 9.56], [-2.31, 3.27, 11.89], [2.31, 6.55, 11.89], [0.0, 6.55, 14.21], [-0.0, 3.27, 14.21], [-2.31, 3.27, 16.52], [2.31, 6.55, 16.52], [0.0, 6.55, 18.83], [-4.63, 3.27, 18.83], [-2.34, 3.23, 21.17], [2.19, 6.54, 21.09], [0.02, 6.06, 23.64], [1.16, 8.8, 24.44], [-1.4, 2.61, 48.03], [1.1, 8.21, 48.71], [0.1, 8.92, 46.56], [0.1, 1.56, 46.46], [-1.08, 2.39, 44.47], [1.23, 8.12, 44.5], [0.09, 8.93, 42.49], [0.1, 1.56, 42.49], [-1.06, 2.38, 40.49], [1.25, 8.11, 40.49], [0.09, 8.93, 38.5], [0.1, 1.56, 38.5], [-1.06, 2.38, 36.5], [1.25, 8.11, 36.5], [0.09, 8.93, 34.51], [0.1, 1.56, 34.51], [-1.06, 2.38, 32.51], [1.25, 8.11, 32.51], [0.09, 8.93, 30.5], [0.09, 1.57, 30.52], [-1.07, 2.35, 28.48], [1.23, 8.15, 28.47], [-0.06, 9.13, 26.6], [-0.03, 1.63, 26.36], [-6.03, 5.89, 48.03], [-3.53, 11.48, 48.71], [-4.52, 12.19, 46.56], [-4.52, 4.83, 46.46], [-5.7, 5.66, 44.47], [-3.4, 11.4, 44.5], [-4.54, 12.2, 42.49], [-4.53, 4.84, 42.49], [-5.69, 5.66, 40.49], [-3.37, 11.38, 40.49], [-4.54, 12.2, 38.5], [-4.53, 4.84, 38.5], [-5.69, 5.66, 36.5], [-3.37, 11.38, 36.5], [-4.54, 12.2, 34.51], [-4.53, 4.84, 34.51], [-5.69, 5.66, 32.51], [-3.37, 11.38, 32.51], [-4.55, 12.2, 30.54], [-4.54, 4.85, 30.52], [-5.68, 5.68, 28.5], [-3.34, 11.33, 28.57], [-4.84, 12.41, 27.05], [-4.7, 5.02, 26.39], [0.91, 5.89, 48.03], [-1.21, 4.94, 48.71], [-2.21, 5.65, 46.56], [2.42, 4.83, 46.46], [1.24, 5.66, 44.47], [-1.08, 4.85, 44.5], [-2.22, 5.66, 42.49], [2.41, 4.84, 42.49], [1.25, 5.66, 40.49], [-1.06, 4.84, 40.49], [-2.22, 5.66, 38.5], [2.41, 4.84, 38.5], [1.25, 5.66, 36.5], [-1.06, 4.84, 36.5], [-2.22, 5.66, 34.51], [2.41, 4.84, 34.51], [1.25, 5.66, 32.51], [-1.06, 4.84, 32.51], [-2.22, 5.66, 30.53], [2.38, 4.87, 30.49], [1.26, 5.7, 28.44], [-1.04, 4.81, 28.54], [-2.53, 5.89, 26.99], [2.3, 4.94, 26.32], [-3.72, 9.16, 48.03], [-5.84, 8.21, 48.71], [-6.84, 8.92, 46.56], [-2.21, 8.1, 46.46], [-3.39, 8.94, 44.47], [-5.71, 8.12, 44.5], [-6.85, 8.93, 42.49], [-2.22, 8.11, 42.49], [-3.38, 8.93, 40.49], [-5.69, 8.11, 40.49], [-6.85, 8.93, 38.5], [-2.22, 8.11, 38.5], [-3.38, 8.93, 36.5], [-5.69, 8.11, 36.5], [-6.85, 8.93, 34.51], [-2.22, 8.11, 34.51], [-3.38, 8.93, 32.51], [-5.69, 8.11, 32.51], [-6.86, 8.96, 30.54], [-2.22, 8.11, 30.49], [-3.32, 8.88, 28.41], [-5.66, 8.13, 28.56], [-7.16, 9.16, 26.99], [-2.33, 8.17, 26.26]], "relaxed_positions_A": [[-2.32, 9.81, 7.36], [-2.3, 6.54, 7.29], [0.01, 6.55, 9.53], [-4.63, 9.82, 9.56], [-2.31, 9.82, 11.89], [-2.31, 6.55, 11.89], [-4.63, 6.55, 14.21], [0.0, 9.82, 14.21], [-2.31, 9.82, 16.52], [-2.31, 6.55, 16.52], [-4.63, 6.55, 18.83], [-4.63, 9.82, 18.83], [-2.35, 9.82, 21.18], [-2.35, 6.54, 21.32], [-4.64, 6.97, 23.64], [-4.61, 10.06, 23.39], [2.31, 3.27, 7.36], [-6.93, 6.54, 7.29], [-4.62, 6.55, 9.53], [-0.0, 3.27, 9.56], [2.31, 3.27, 11.89], [-6.94, 6.55, 11.89], [0.0, 0.0, 14.21], [-4.63, 9.82, 14.21], [2.31, 3.27, 16.52], [-6.94, 6.55, 16.52], [0.0, 0.0, 18.83], [0.0, 3.27, 18.83], [-6.85, 9.81, 21.08], [-6.86, 6.5, 21.24], [4.36, 6.63, 23.37], [0.1, 3.13, 23.07], [-2.32, 3.27, 7.36], [2.33, 6.54, 7.29], [-9.25, 6.55, 9.53], [-4.63, 3.27, 9.56], [-2.31, 3.27, 11.89], [2.31, 6.55, 11.89], [0.0, 6.55, 14.21], [0.0, 3.27, 14.21], [-2.31, 3.27, 16.52], [2.31, 6.55, 16.52], [0.0, 6.55, 18.83], [-4.63, 3.27, 18.83], [-2.34, 3.24, 21.16], [2.19, 6.54, 21.09], [-0.01, 6.09, 23.62], [1.19, 8.8, 24.46], [-1.4, 2.62, 48.03], [1.11, 8.22, 48.7], [0.11, 8.93, 46.55], [0.11, 1.57, 46.45], [-1.07, 2.4, 44.46], [1.24, 8.13, 44.49], [0.1, 8.94, 42.48], [0.1, 1.57, 42.48], [-1.06, 2.39, 40.49], [1.26, 8.12, 40.49], [0.1, 8.94, 38.49], [0.1, 1.57, 38.49], [-1.06, 2.39, 36.5], [1.26, 8.12, 36.5], [0.1, 8.94, 34.5], [0.1, 1.57, 34.5], [-1.06, 2.39, 32.51], [1.26, 8.12, 32.51], [0.1, 8.94, 30.5], [0.09, 1.57, 30.5], [-1.07, 2.35, 28.47], [1.23, 8.15, 28.47], [-0.06, 9.12, 26.6], [-0.02, 1.63, 26.36], [-6.02, 5.9, 48.03], [-3.52, 11.49, 48.7], [-4.52, 12.2, 46.55], [-4.52, 4.84, 46.45], [-5.7, 5.67, 44.46], [-3.39, 11.4, 44.49], [-4.53, 12.21, 42.48], [-4.53, 4.85, 42.48], [-5.69, 5.67, 40.49], [-3.37, 11.39, 40.49], [-4.53, 12.21, 38.49], [-4.53, 4.85, 38.49], [-5.69, 5.67, 36.5], [-3.37, 11.39, 36.5], [-4.53, 12.21, 34.5], [-4.53, 4.85, 34.5], [-5.69, 5.67, 32.51], [-3.37, 11.39, 32.51], [-4.54, 12.2, 30.54], [-4.54, 4.85, 30.5], [-5.68, 5.69, 28.49], [-3.33, 11.34, 28.56], [-4.84, 12.41, 27.04], [-4.7, 5.01, 26.37], [0.92, 5.9, 48.03], [-1.21, 4.95, 48.7], [-2.2, 5.66, 46.55], [2.42, 4.84, 46.45], [1.24, 5.67, 44.46], [-1.08, 4.86, 44.49], [-2.22, 5.67, 42.48], [2.42, 4.85, 42.48], [1.26, 5.67, 40.49], [-1.05, 4.85, 40.49], [-2.22, 5.67, 38.49], [2.42, 4.85, 38.49], [1.26, 5.67, 36.5], [-1.05, 4.85, 36.5], [-2.22, 5.67, 34.5], [2.42, 4.85, 34.5], [1.26, 5.67, 32.51], [-1.05, 4.85, 32.51], [-2.22, 5.67, 30.53], [2.39, 4.88, 30.48], [1.26, 5.7, 28.43], [-1.04, 4.81, 28.53], [-2.54, 5.89, 26.99], [2.3, 4.95, 26.3], [-3.71, 9.17, 48.03], [-5.83, 8.22, 48.7], [-6.83, 8.93, 46.55], [-2.2, 8.11, 46.45], [-3.38, 8.95, 44.46], [-5.7, 8.13, 44.49], [-6.84, 8.94, 42.48], [-2.21, 8.12, 42.48], [-3.37, 8.94, 40.49], [-5.68, 8.12, 40.49], [-6.84, 8.94, 38.49], [-2.21, 8.12, 38.49], [-3.37, 8.94, 36.5], [-5.68, 8.12, 36.5], [-6.84, 8.94, 34.5], [-2.21, 8.12, 34.5], [-3.37, 8.94, 32.51], [-5.68, 8.12, 32.51], [-6.85, 8.97, 30.54], [-2.22, 8.12, 30.49], [-3.32, 8.88, 28.41], [-5.66, 8.14, 28.55], [-7.15, 9.17, 26.97], [-2.32, 8.18, 26.26]], "largest_force_eV_per_A": 0.017}, "notes_on_the_results": {"warnings": ["The joined cell has rearranged, moving an atom of Br in KBr by 1.9 Å, and another search could end elsewhere."]}, "run_times": ["structure search with the learned potential PET-MAD and D3 (144 atoms): 217 s on 16 vCPUs (AMD EPYC).", "r²SCAN+rVV10 potentials and edges of a bulk crystal in our DFT code, 2 runs (2 atoms): 4 to 9 s each on 16 vCPUs (AMD EPYC, Intel Xeon).", "HSE06 band edges of a bulk crystal in our DFT code, 2 runs (2 atoms): 11 to 13 s each on 16 vCPUs (Intel Xeon).", "r²SCAN+rVV10 relaxation of a slab in our DFT code, 3 runs (48 to 144 atoms): 28 to 183 s each on 16 vCPUs (AMD EPYC, Intel Xeon).", "r²SCAN+rVV10 single point of a slab in our DFT code, 3 runs (48 to 144 atoms): 21 to 157 s each on 16 vCPUs (AMD EPYC)."]}